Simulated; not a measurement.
{"formula": "MnRh6SiAs3", "space_group": "P-6m2", "property": "orbital make-up of the electronic states", "method": {"name": "r²SCAN, with Löwdin's projections of the states", "program": "our DFT code", "known_error": "In our tests on 61 crystals, our DFT code and VASP agreed within 0.05 eV on a centre and 1 point on a share nine times in ten, but another choice of orbitals often changes a share by 10 to 60% of itself, and typically moves a centre by 0.1 eV, or by 0.3 for an early metal's d and 0.7 for a metal's p."}, "notes": ["Our DFT code projects the states on free atoms' orbitals, made orthogonal by Löwdin's method, and our own script averages over energy, so counts and shares are approximate.", "A shell's centre is the mean energy of the middle 80% of its filled states, over all its element's atoms, and its marks are the means around their 10% and 90% points. Its count includes its share of the bonds, so a formally empty shell has one too.", "Energies are from the Fermi level, and states are counted down to −12 eV, or −17 for Si 3p, As 4s and As 4p. A shell may have gaps between its marks, so its centre is a mean and needn't be a level. Weight in a distant band can pull a mark far out, and the centre too.", "Densities of states are of both spins, and are converged to about 5%, except beside narrow peaks and in dips. Those at the Fermi level are averaged over about 0.1 eV, so beside a steep edge they take in its tail.", "The rest of the states lies in shells that aren't named, such as most elements' outer s, or in no orbital, as between the atoms. Most metals' empty p shells aren't projected on, so their neighbours' counts and shares take in part of that weight.", "The remaining notes are on the crystal's structure and ground state.", "r²SCAN can give a metal moments that are too large, or that the real one lacks, and can choose the wrong order."], "values": {"filled_shells": {"Mn 3d": {"electrons_per_atom": 5.4, "centre_eV": -3.92, "lower_mark_eV": -5.0, "upper_mark_eV": -2.3}, "Rh 4d": {"electrons_per_atom": 8.3, "centre_eV": -2.99, "lower_mark_eV": -5.6, "upper_mark_eV": -1.1}, "Si 3p": {"electrons_per_atom": 2.7, "centre_eV": -4.76, "lower_mark_eV": -6.6, "upper_mark_eV": -2.0}, "As 4s": {"electrons_per_atom": 1.6, "centre_eV": -12.42, "lower_mark_eV": -13.5, "upper_mark_eV": -7.1}, "As 4p": {"electrons_per_atom": 3.4, "centre_eV": -5.01, "lower_mark_eV": -6.9, "upper_mark_eV": -1.7}}, "states_at_the_fermi_level_per_eV_per_atom": 0.41, "mean_states_per_eV_per_atom_in_ranges_from_the_fermi_level": {"−1.5 to 0 eV": 0.63, "−0.3 to 0 eV": 0.43, "0 to 0.3 eV": 0.4, "0 to 1.5 eV": 0.49}, "shares_at_the_fermi_level_percent": {"Rh 4d": 69, "As 4p": 16, "Mn 3d": 4, "As 4s": 3, "Si 3p": 3, "the rest": 6}, "states_at_the_fermi_level_per_eV_per_atom_of_its_element": {"Mn 3d": 0.18, "Rh 4d": 0.52, "Si 3p": 0.12, "As 4s": 0.041, "As 4p": 0.23}}, "structure": {"cell": {"a": 7.206, "c": 3.602}, "sites": [["Mn", "1a", 0, 0, 0], ["Rh", "3j", 0.5334, 0.4666, 0], ["Rh", "3k", 0.1974, 0.8026, 0.5], ["Si", "1c", "1/3", "2/3", 0], ["As", "3k", 0.814, 0.186, 0.5]], "relaxed_in": "r²SCAN", "starting_structure": "a guess, made by putting other elements into another crystal's structure, and relaxing or resizing it with learned potentials"}, "ground_state": {"method": "r²SCAN", "program": "our DFT code", "energy_above_hull_meV_per_atom": 5, "magnetic_order": "ferromagnetic"}, "notes_on_the_results": {"notes": ["Within 1.5 eV of the Fermi level the density of states, per eV and atom and averaged over about 0.1 eV, is highest (1.53) at the lower end of that range. Within 1.5 eV of the Fermi level it is lowest (0.30) at +0.90 eV."]}, "run_times": {"this_property": ["Our DFT code, r²SCAN single point with density of states (11 atoms, 360 k-points, 2,178-point k-mesh for the density of states, spin-polarised): 70 s on 16 vCPUs (AMD EPYC)."]}}